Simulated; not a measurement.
{"what": "One Cl atom of 5 eV hits bare amorphous InGaZnO₄, along the normal, as an ion from a plasma would", "aimed_at": "a point 0.1 Å from the highest In atom", "series": "Other records change one of the energy, the projectile, the angle, the aim and the surface.", "method": "Born–Oppenheimer dynamics on r²SCAN forces from plane-wave PAW DFT in VASP, at a cutoff of 400 eV, with the PAW files O_GW_new, Zn_GW, In_d_GW, Ga_d_GW, H_GW and Cl_h, the Γ point, Gaussian smearing of 0.08 eV and no dipole correction. Our script moved the atoms by velocity Verlet, with a varying time step. The slab was relaxed in r²SCAN, to forces of 0.04 eV/Å, and starts at rest, with no thermal or zero-point motion. The Cl arrives as a neutral atom with 5 eV far from the surface, and stands for an ion that has been neutralised on its way in. It starts spin-polarised, and the total spin is free to change. The atoms at the slab's back are on weak springs, with friction and a mass of at least 16 daltons, so that they take up the shock as a deep solid would. Atoms over 6.1 Å to the side of the first contact have a weaker friction, which takes up what would have spread sideways, unless the projectile has touched them or they're off their sites. Spin-polarised states are tried as atoms come loose. They're also tried every 70 steps while a bond is broken. If a trial's state is lower, and the atom or group that gains the moment is loose, that gets the difference back as motion, having been pulled back by too high a state. Otherwise the difference is lost. Whatever comes clear of the slab is taken out of the cell, and its energy is corrected for the rest of its way by calculating it and the slab apart. The run ends 60 fs after the last atom had 1 eV or was on its way out, or at a limit of time or steps. It goes on for up to 510 fs after the hardest collision while a halogen, or a projectile heavier than He, is driven in and most of the energy is potential, since it may then rebound. If a bond has changed, an atom other than H is over 2 Å from its place, or the slab has gained or lost an atom, it's then relaxed with its back held, which is a sudden quench.", "surface": "The slab was cut from a glass that the learned potential PET-MAD-S 1.6 quenched from the melt, and that r²SCAN+rVV10 relaxed to zero stress. Its lower part is held, and carries three split water molecules. That potential placed the water, and annealed the slab, and r²SCAN+rVV10 then chose among several forms. This is one patch of 1.2 nm² of one glass, whose sites differ from each other and from other patches'. For this impact it was repeated sideways, to 2 times the area. The cell is Ga₂₄In₂₄Zn₂₄O₁₀₂H₁₂, over 233 Å², and 11.4 Å thick. Here only 40 atoms count as its back, and the rest are free.", "known_errors": "This is one trajectory, and no yield or mean. The first collision changes smoothly with the aim and the energy, but what leaves and what damage stays can change wholly with a shift of a few tenths of an Å, as a real surface's vibrations would bring. The surface is undamaged, where one under a plasma is soon disordered. The electrons stay in their ground state, so an ion's neutralisation energy and any heating of the electrons are left out. The usual cells' sizes and frictions were tested with the learned potential NEP89 and a ZBL repulsion, on 780 impacts of Ar at 25 to 75 eV on 13 surfaces, against cells of about 800 to 1,500 atoms, which for the amorphous ones were wider but no deeper. The projectile's fate was the same in 97%, and the energy that it kept differed by a mean 0.4% of the impact's. Where either cell lost an atom off its top, both lost as many in about 70%. The counts of broken bonds differed by 28% of their mean. This sort of impact hasn't been checked against measurements.", "depths": "Depths count down from the host's top, which is the highest atom of its own elements in the slab at rest, outside any loose molecule, and are negative above that. Bonds are judged by distance.", "first_atoms_near_the_line_of_flight_in_r²SCAN": [{"atom": "O", "depth_Å": 0.0, "off_the_line_by_Å": 1.69, "bonded_to": "1 Ga and 1 In", "its_shortest_bond_Å": 1.78, "Bader_charge_e": -1.15}, {"atom": "In", "depth_Å": 1.18, "off_the_line_by_Å": 0.1, "bonded_to": "4 O", "its_shortest_bond_Å": 1.98, "Bader_charge_e": 1.8}, {"atom": "O", "depth_Å": 0.99, "off_the_line_by_Å": 1.87, "bonded_to": "1 Ga and 1 In", "its_shortest_bond_Å": 1.78, "Bader_charge_e": -1.18}, {"atom": "O", "depth_Å": 2.4, "off_the_line_by_Å": 1.75, "bonded_to": "2 In and 1 Zn", "its_shortest_bond_Å": 1.85, "Bader_charge_e": -1.24}], "outcome_in_r²SCAN": "The Cl is reflected, and keeps 0.07 eV (1.3% of its energy). Nothing else leaves within 236 fs. No bond is left broken or new.", "the_trajectory_in_r²SCAN": {"fs": 236, "steps": 93, "the_projectile's_greatest_depth_Å": -0.65, "its_closest_approaches_Å": {"In": 1.88, "O": 2.03}, "what_came_clear": [{"what": "Cl", "through": "the top", "clear_after_fs": 177, "kinetic_energy_far_away_eV": 0.07, "degrees_from_the_normal": 86, "turned_by_degrees": 94, "cost_of_the_rest_of_its_way_when_taken_out_eV": 0.19}], "greatest_kinetic_energy_of_one_of_the_slab's_atoms_eV": {"O": {"in_the_trajectory": 1.08, "from_a_head-on_collision_of_two_free_atoms": 4.29}, "In": {"in_the_trajectory": 2.08, "from_a_head-on_collision_of_two_free_atoms": 3.61}, "Ga": {"in_the_trajectory": 0.48, "from_a_head-on_collision_of_two_free_atoms": 4.47}, "Zn": {"in_the_trajectory": 0.1, "from_a_head-on_collision_of_two_free_atoms": 4.56}}, "where_the_energy_is_at_the_end_eV": {"the_motion_of_all_that_left": 0.07, "the_motion_of_all_that_stayed": 2.36, "potential_energy": 2.32, "taken_up_by_friction": 0.19, "lost_by_the_total's_error": 0.05}, "some_steps": {"columns": ["fs", "the projectile's depth, Å", "its kinetic energy, eV", "its nearest atom, Å", "the slab's kinetic energy, eV", "the potential energy, eV"], "rows": [[1.3, -2.93, 5.17, "O 3.39", 0.0, -0.17], [13.1, -2.3, 5.37, "O 2.84", 0.01, -0.38], [24.6, -1.67, 5.56, "O 2.35", 0.02, -0.59], [36.4, -1.04, 4.4, "O 2.04", 0.21, 0.37], [47.5, -0.66, 0.31, "In 1.88", 1.37, 3.34], [64.3, -0.93, 1.41, "In 2.44", 2.84, 0.74], [91.3, -1.57, 0.7, "O 3.28", 1.64, 2.65], [130.3, -2.19, 0.37, "O 3.47", 1.27, 3.34], [171.7, -2.68, 0.26, "O 3.51", 2.35, 2.33], [212.1, null, null, null, 1.51, 3.3]]}}, "the_hardest_collision": {"about": "The step with the greatest force on the projectile, before anything had left. Its potential energy counts from the slab at rest and the projectile far away, and is a single point in each method on r²SCAN's structures.", "fs": 47.5, "depth_Å": -0.66, "nearest_atom": "In", "distance_Å": 1.88, "r²SCAN_force_eV_per_Å": 18.1, "the_projectile's_kinetic_energy_eV": 0.31, "potential_energy_eV": {"r²SCAN": 3.34, "r²SCAN+rVV10": 3.22, "PBEsol": 2.9, "RPBE": 3.89}, "the_methods'_spread": "0.99 eV, which is 20% of the impact's energy", "potential_energy_in_tests_eV": {"r²SCAN with a cutoff of 600 eV": 3.32}}, "starting_structure": {"about": "36 atoms at and beneath the first contact, relaxed in r²SCAN. All places are in Cartesian Å, with x and y from the aim, and z from the host's top. The line of flight crosses x = y = 0 at z = -1.18.", "cell": [[-10.511, 10.751, 0.0], [-11.147, -10.751, 0.0], [0.0, 0.0, 25.4]], "r²SCAN_gap_on_these_k-points_eV": 2.0, "atoms": ["O -1.50 0.78 0.00", "O -2.44 3.76 -0.95", "O 1.87 0.12 -0.99", "In -0.09 -0.03 -1.18", "Ga -2.11 1.94 -1.21", "Ga -4.30 3.71 -1.34", "O -4.01 1.84 -1.58", "Zn -1.23 4.95 -1.62", "Zn -1.54 -5.81 -1.62", "O 0.15 -5.13 -1.79", "O 0.47 5.62 -1.79", "O -3.46 -1.15 -2.03", "Zn -3.85 -2.99 -2.03", "O -0.68 -1.61 -2.40", "Ga -4.58 0.28 -2.41", "Zn -0.43 -3.44 -2.44", "O 4.51 -0.21 -2.57", "Ga 2.65 0.15 -2.59", "O -0.84 1.59 -2.60", "O -2.51 -4.27 -2.61", "Zn 1.52 -5.41 -3.12", "O 2.31 -1.43 -3.59", "In 4.35 -1.93 -3.80", "In -2.19 -1.06 -3.81", "O 2.20 1.46 -3.82", "O -3.83 0.30 -4.15", "O 0.50 -3.59 -4.20", "In 0.30 2.25 -4.23", "O 1.17 4.19 -4.57", "Ga 0.88 -1.83 -4.69", "O -2.85 -2.80 -4.96", "O -0.53 -0.60 -5.02", "Zn 3.63 1.45 -5.13", "O -2.43 2.41 -5.27", "O 0.16 2.05 -6.28", "In -1.46 0.74 -6.59"]}, "run_times": ["r²SCAN relaxation in VASP, 2 runs (186 atoms): 4,363 to 9,011 s each on 32 vCPUs (AMD EPYC).", "single points of a free atom or molecule in VASP, in several spin states (r²SCAN), 2 runs (1 atoms): 28 to 45 s each on 16 vCPUs (AMD EPYC).", "a leg of a r²SCAN trajectory in VASP, 9 runs (187 atoms): 7,484 to 14,007 s each on 32 vCPUs (AMD EPYC, Intel Xeon).", "single points in VASP (r²SCAN, r²SCAN+rVV10, PBEsol, RPBE), 2 runs (186 to 187 atoms): 1,738 to 5,342 s each on 32 vCPUs (AMD EPYC).", "single points of a free atom or molecule in VASP, in several spin states (r²SCAN, r²SCAN+rVV10, PBEsol, RPBE) (1 atoms): 68 s on 16 vCPUs (AMD EPYC).", "r²SCAN relaxation in VASP, after an impact (186 atoms): 5,093 s on 32 vCPUs (AMD EPYC).", "r²SCAN single point in VASP, with Bader's charges by critic2 (186 atoms): 1,355 s on 32 vCPUs (AMD EPYC).", "single point in VASP (r²SCAN), 2 runs (186 to 187 atoms): 2,450 to 2,735 s each on 32 vCPUs (AMD EPYC, Intel Xeon)."]}